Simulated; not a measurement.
{"material": "Pm-3m Ti₃InN(111) on P6₃/m Si₃N₄(10-10)", "family": "metals on semiconductors and insulators", "design": {"substrate": "Si3N4", "film": "Ti3InN", "fit": 1}, "method": "One abrupt interface between two stoichiometric slabs in vacuum, at 0 K, with the film strained to the substrate. Indices are on the axes of each space group's standard setting. Each crystal was relaxed beforehand in r²SCAN+rVV10 in VASP. The learned potential PET-MAD ranked its faces and endings, and with D3 chose the arrangement, and but for magnetic metals and some other magnets set the film's thinning and inner displacements and each slab's far face, which DFT holds as they are. r²SCAN+rVV10 in our DFT code (PAW, 480 eV, dipole correction) relaxed up to 6 Å on each side of the interface, and the same atoms of each slab alone, for up to three pairs of endings. The values are those of the pair with the highest work of separation less the cost of its two cuts, which is the potential's less what the bare slabs gain in DFT. Band edges are those of the unstrained bulk crystals in HSE06, plus any spin–orbit shift from r²SCAN in VASP, lined up by the atoms' potentials in each slab's middle, and followed to the interface along any field there.", "check_against_measurements": {"summary": "The barriers were compared with published measurements on 249 pairs, whatever face was measured and with a pair's two barriers related by its measured gap, and were 0.45 eV off for electrons and 0.53 for holes (root mean square), with the largest misses on wide gaps. Their differences between two substrates under one metal beat predicting none, though for electrons only narrowly without the gaps of over 5 eV, but those between two metals on one substrate didn't: they were 0.44 eV off against 0.38, though 70% of those measured at 0.2 eV or more had the right sign. The works were compared with those of 62 pairs, mostly from liquid drops on ceramics or glass and then raised by 28% (the median by which the solid metals' calculated surface energies exceed their liquids' measured surface tensions), and were 0.76 J/m² too high on average, most of all on nitrides, SiC and diamond, and their differences were worse than predicting none (1.04 against 0.54 J/m²). The dipole is unchecked. Where two metals' barriers were calculated to differ by 0.65 eV or more, the measured difference was typically a third of that, so a ranking of metals is the calculation's, and may not hold in real contacts. The 25 electron barriers that were calculated at 0.6 eV or less, with 1.5 eV or more for holes, were 0.5 eV too low on average. About a fifth of the library was added after this comparison: most of its magnets, ordered alloys and semimetals, every crystal of over 24 atoms, and those with Pr, Nd or a noble gas. Eleven electron barriers with those metals, seven of them Cr's, were then 0.77 eV off, or 0.43 without Cr on BN, which was 2.2 eV too low. Three more were stopped unfinished.", "properties": {"electron barrier": {"bar": "missed, with an error in a change of substrate of 0.63 eV, against a bar of 0.40 and 1.31 for predicting no change", "least_change_taken_as_resolved": "0.65 eV"}, "hole barrier": {"bar": "missed, with an error in a change of substrate of 0.80 eV, against a bar of 0.40 and 1.71 for predicting no change", "least_change_taken_as_resolved": "0.8 eV"}}, "failed": {"a barrier's change between two metals on one substrate": "an error of 0.44 eV, against a bar of 0.40 and 0.38 for predicting no change", "work of separation": "an error in a change of 1.04 J/m², against a bar of 0.45 and 0.54 for predicting no change"}}, "known_limit": "Against measurements of liquid metals on crystals with a gap, this method's works of separation did worse than predicting no change. They are those of ideal, clean faces, and can be many times the measured ones, above all on diamond, SiC and nitrides.", "warnings": ["Nothing tests how far the two crystals would react in time, or whether this interface could be grown. Other faces, endings or oxygen contents can give very different values."], "caution": "Some of these results are doubtful; see the notes after them.", "substrate": {"formula": "Si3N4", "space_group": "P6_3/m", "lattice_lengths_A": [7.597, 7.597, 2.903], "face": "(10-10)", "cells_in_the_ending": 1, "outer_planes_before_relaxing": "Si, N₃ at 0.6 Å, Si at 1.1 Å, Si at 1.5 Å", "on_the_relaxed_bare_face": "each element's outermost atom lies at a depth of 0.0 Å for N and 0.1 Å for Si", "hse06_gap_eV": 5.79, "r2scan_rvv10_gap_without_spin_orbit_coupling_eV": 4.97, "spin_orbit_coupling_included": false, "bare_ionisation_energy_eV": 7.54, "bare_electron_affinity_eV": 1.75}, "film": {"formula": "Ti3InN", "space_group": "Pm-3m", "lattice_lengths_A": [4.179, 4.179, 4.179], "face": "(111)", "cells_in_the_ending": 1, "outer_planes_before_relaxing": "Ti₃In, N at 1.2 Å, Ti₃In at 2.4 Å", "on_the_relaxed_bare_face": "each element's outermost atom lies at a depth of 0.0 Å for In, 0.5 Å for Ti and 1.6 Å for N", "note": "The lattice lengths are the unstrained crystal's, and the bare levels the strained film's.", "bare_work_function_eV": 4.58}, "fit": "3 cells of Ti₃InN(111) on 4 of Si₃N₄(10-10), with [10-1] along [0001], in 88.2 Å² and 243 atoms; the film is strained by −1.0% and −1.8% in the plane and +1.7% along its normal", "values": {"electron_barrier_eV": 3.2, "hole_barrier_eV": 2.59, "work_of_separation_J_per_m2": 3.27, "shortest_distance_across_A": 1.98, "interface_dipole_eV": -0.37}, "standard_errors": {}, "definitions": {"electron_barrier_eV": "The substrate's conduction edge less the Fermi level.", "hole_barrier_eV": "The Fermi level less the substrate's valence edge.", "work_of_separation_J_per_m2": "The energy to part the interface into two relaxed slabs, with the film still strained.", "shortest_distance_across_A": "The shortest distance between an atom of the substrate and one of the film.", "interface_dipole_eV": "How far joining raises the film's levels against the substrate's, from where a common vacuum level puts them."}, "search": ["the learned potential PET-MAD, with D3's dispersion, relaxed 32 placings of 2 pairs of endings, and has a work of separation of 3.32 J/m² for this one", "Si₃N₄ ends, before relaxing and in one cell of its face, in Si, N₃ at 0.6 Å, Si at 1.1 Å, Si at 1.5 Å", "Ti₃InN ends, before relaxing and in one cell of its face, in Ti₃In, N at 1.2 Å, Ti₃In at 2.4 Å"], "other_endings": ["in the same DFT with Ti₃InN ending in N, Ti₃In at 1.2 Å, N at 2.4 Å, which ranks 0.64 J/m² behind: electron barrier 3.61 eV, hole barrier 2.18 eV, dipole −0.49 eV and work of separation 2.61 J/m², with a bare work function of 4.87 eV for Ti₃InN and N–Si nearest across (its joined cell's furthest atom, of Ti, moved 1.57 Å; less sure, for a field in a slab, states deep in a bare slab's gap, a rearranged joined cell and the start of a reaction or of mixing)"], "bonding": "shortest distance across 1.98 Å (Ti–N, the film's atom first); contacts within 1.17 times their covalent radii and 0.7 Å of both atoms' shortest: Ti–N 12.5 per nm² at 1.98–2.55 Å, In–N 1.1 per nm² at 2.31 Å, Ti–Si 10.2 per nm² at 2.50–2.79 Å, In–Si 3.4 per nm² at 2.67–2.87 Å", "structure": {"cell_A": [[-5.805, 0.0, 0.0], [-2.903, -15.194, 0.0], [0.0, 0.0, 44.8]], "symbols": "Si N N N Si Si N N Si Si N N N Si Si N N N Si Si N N Si Si N N N Si Si N N N Si Si N N Si Si N N N Si Si N N N Si Si N N Si Si N N N Si Si N N N Si Si N N Si Si N N N Si Si N N N Si Si N N Si Si N N N Si Si N N N Si Si N N Si Si N N N Si Si N N N Si Si N N Si Si N N N Si Si N N N Si Si N N Si Si N N N Si Si N N N Si Si N N Si Si N N N Si Si N N N Si Si N N Si Si N N N Si Si N N N Si Si N N Si Si N N N Si N Ti Ti Ti In N Ti Ti Ti In N Ti Ti Ti In N Ti Ti Ti In N Ti Ti Ti In N Ti Ti Ti In N Ti Ti Ti In N Ti Ti Ti In N Ti Ti Ti In N Ti Ti Ti In N Ti Ti Ti In N Ti Ti Ti In N Ti Ti Ti In N Ti Ti Ti In N Ti Ti Ti In", "substrate_atoms": 168, "positions_from_the_learned_potential_A": [[-5.08, -0.23, 7.33], [-3.63, -3.8, 7.15], [-3.63, -1.03, 7.26], [-5.08, -6.21, 7.45], [-3.63, -5.27, 7.85], [-3.63, -2.59, 8.22], [-5.08, -2.32, 9.17], [-3.63, -5.25, 9.61], [-5.08, -5.19, 10.55], [-5.08, -2.2, 10.91], [-3.63, -1.36, 11.35], [-5.08, -6.58, 11.57], [-5.08, -3.79, 11.58], [-3.63, -7.38, 12.06], [-5.08, -4.01, 13.3], [-3.63, -0.0, 13.78], [-3.63, -4.82, 13.8], [-5.08, -2.43, 14.0], [-3.63, -1.59, 14.45], [-3.63, -6.22, 14.82], [-5.08, -6.19, 15.77], [-3.63, -1.41, 16.17], [-5.08, -1.38, 17.12], [-5.08, -6.0, 17.49], [-3.63, -5.17, 17.94], [-5.08, -2.78, 18.14], [-5.08, -7.6, 18.16], [-3.63, -3.58, 18.64], [-5.08, -0.22, 19.88], [-3.62, -3.79, 20.36], [-3.62, -1.02, 20.4], [-5.11, -6.22, 20.56], [-3.66, -5.39, 21.0], [-3.59, -2.42, 21.41], [-5.04, -2.38, 22.37], [-3.7, -5.24, 22.73], [-5.17, -5.23, 23.67], [-4.99, -2.44, 24.1], [-3.53, -1.63, 24.67], [-5.26, -6.72, 24.59], [-5.1, -3.98, 24.77], [-3.82, -7.53, 25.08], [-2.18, -0.23, 7.33], [-6.53, -3.8, 7.15], [-0.73, -1.03, 7.26], [-2.18, -6.21, 7.45], [-6.53, -5.27, 7.85], [-0.73, -2.59, 8.22], [-2.18, -2.32, 9.17], [-6.53, -5.25, 9.61], [-2.18, -5.19, 10.55], [-2.18, -2.2, 10.91], [-0.73, -1.36, 11.35], [-2.18, -6.58, 11.57], [-2.18, -3.79, 11.58], [-6.53, -7.38, 12.06], [-2.18, -4.01, 13.3], [-0.73, -0.0, 13.78], [-6.53, -4.82, 13.8], [-2.18, -2.43, 14.0], [-0.73, -1.59, 14.45], [-6.53, -6.22, 14.82], [-2.18, -6.19, 15.77], [-0.73, -1.41, 16.17], [-2.18, -1.38, 17.12], [-2.18, -6.0, 17.49], [-6.53, -5.17, 17.94], [-2.18, -2.78, 18.14], [-2.18, -7.6, 18.16], [-0.73, -3.58, 18.64], [-2.18, -0.22, 19.88], [-6.52, -3.79, 20.36], [-0.72, -1.02, 20.4], [-2.21, -6.22, 20.55], [-6.56, -5.39, 20.99], [-0.69, -2.42, 21.41], [-2.14, -2.39, 22.37], [-6.61, -5.26, 22.71], [-2.26, -5.25, 23.66], [-2.09, -2.42, 24.1], [-0.62, -1.6, 24.66], [-2.36, -6.74, 24.58], [-2.11, -3.97, 24.77], [-6.71, -7.54, 25.07], [-5.08, -7.83, 7.33], [-3.63, -11.4, 7.15], [-3.63, -8.63, 7.26], [-5.08, -13.8, 7.45], [-3.63, -12.86, 7.85], [-3.63, -10.19, 8.22], [-5.08, -9.92, 9.17], [-3.63, -12.85, 9.61], [-5.08, -12.78, 10.55], [-5.08, -9.79, 10.91], [-3.63, -8.96, 11.35], [-5.08, -14.18, 11.57], [-5.08, -11.39, 11.58], [-3.63, -14.98, 12.06], [-5.08, -11.61, 13.3], [-3.63, -7.6, 13.78], [-3.63, -12.42, 13.8], [-5.08, -10.03, 14.0], [-3.63, -9.19, 14.45], [-3.63, -13.82, 14.82], [-5.08, -13.79, 15.77], [-3.63, -9.0, 16.17], [-5.08, -8.97, 17.12], [-5.08, -13.6, 17.49], [-3.63, -12.77, 17.94], [-5.08, -10.37, 18.14], [-5.08, -15.19, 18.16], [-3.63, -11.18, 18.64], [-5.08, -7.81, 19.88], [-3.63, -11.39, 20.35], [-3.64, -8.61, 20.4], [-5.06, -13.82, 20.59], [-3.6, -12.98, 21.0], [-3.66, -10.03, 21.4], [-5.1, -10.02, 22.37], [-3.55, -12.73, 22.72], [-5.02, -12.85, 23.62], [-5.14, -10.05, 24.1], [-3.72, -9.24, 24.7], [-4.99, -14.46, 24.22], [-5.05, -11.62, 24.84], [-3.55, -15.07, 24.94], [-2.18, -7.83, 7.33], [-6.53, -11.4, 7.15], [-6.53, -8.63, 7.26], [-7.98, -13.8, 7.45], [-6.53, -12.86, 7.85], [-6.53, -10.19, 8.22], [-2.18, -9.92, 9.17], [-6.53, -12.85, 9.61], [-7.98, -12.78, 10.55], [-2.18, -9.79, 10.91], [-6.53, -8.96, 11.35], [-7.98, -14.18, 11.57], [-2.18, -11.39, 11.58], [-6.53, -14.98, 12.06], [-7.98, -11.61, 13.3], [-6.53, -7.6, 13.78], [-6.53, -12.42, 13.8], [-2.18, -10.03, 14.0], [-6.53, -9.19, 14.45], [-6.53, -13.82, 14.82], [-7.98, -13.79, 15.77], [-6.53, -9.0, 16.17], [-2.18, -8.97, 17.12], [-7.98, -13.6, 17.49], [-6.53, -12.77, 17.94], [-2.18, -10.37, 18.14], [-7.98, -15.19, 18.16], [-6.53, -11.18, 18.64], [-2.18, -7.81, 19.88], [-6.54, -11.38, 20.35], [-6.54, -8.61, 20.42], [-7.96, -13.83, 20.58], [-6.51, -12.97, 21.0], [-6.56, -10.02, 21.42], [-2.22, -10.01, 22.38], [-6.48, -12.72, 22.71], [-7.91, -12.79, 23.66], [-2.24, -10.0, 24.1], [-6.6, -9.18, 24.51], [-7.87, -14.32, 24.48], [-7.92, -11.55, 24.87], [-6.4, -15.11, 24.98], [-4.42, -14.14, 37.65], [-2.95, -13.28, 36.83], [-7.32, -10.78, 36.83], [-5.89, -13.28, 36.83], [-4.42, -10.76, 36.69], [-7.32, -12.45, 35.53], [-5.87, -11.61, 34.3], [-7.32, -14.14, 34.29], [-2.96, -11.61, 34.29], [-4.41, -14.14, 34.26], [-4.42, -10.77, 33.08], [-2.97, -9.93, 31.86], [-4.42, -12.46, 31.86], [-5.87, -9.93, 31.85], [-7.32, -12.46, 31.86], [-4.5, -14.12, 30.63], [-3.09, -13.27, 29.39], [-7.46, -10.8, 29.34], [-6.08, -13.25, 29.38], [-4.52, -10.81, 29.34], [-7.57, -12.41, 28.01], [-6.31, -11.7, 26.5], [-4.08, -9.03, 27.14], [-3.25, -11.7, 26.59], [-4.75, -14.12, 27.19], [-7.32, -9.08, 37.65], [-5.85, -8.22, 36.83], [-4.42, -5.72, 36.83], [-2.99, -8.22, 36.83], [-1.51, -5.7, 36.69], [-4.42, -7.39, 35.53], [-2.97, -6.55, 34.3], [-4.41, -9.07, 34.29], [-5.86, -6.55, 34.29], [-7.32, -9.07, 34.26], [-1.52, -5.71, 33.08], [-5.87, -4.86, 31.86], [-1.52, -7.4, 31.86], [-2.97, -4.86, 31.85], [-4.42, -7.4, 31.86], [-7.27, -9.15, 30.67], [-5.79, -8.2, 29.53], [-4.26, -5.66, 29.47], [-2.87, -8.24, 29.55], [-1.36, -5.68, 29.4], [-4.18, -7.37, 28.35], [-2.57, -6.57, 27.05], [-1.44, -3.98, 26.63], [-5.43, -6.59, 27.0], [-7.06, -9.06, 27.25], [-4.42, -4.01, 37.65], [-2.95, -3.15, 36.83], [-1.51, -0.65, 36.83], [-5.89, -3.15, 36.83], [-4.42, -0.63, 36.69], [-1.51, -2.32, 35.53], [-5.87, -1.48, 34.3], [-1.51, -4.01, 34.29], [-2.96, -1.48, 34.29], [-4.41, -4.01, 34.26], [-4.42, -0.64, 33.08], [-5.87, -14.99, 31.86], [-4.42, -2.33, 31.86], [-2.97, -14.99, 31.85], [-1.51, -2.33, 31.86], [-4.42, -3.97, 30.63], [-2.92, -3.2, 29.39], [-1.61, -0.66, 29.45], [-5.8, -3.17, 29.3], [-4.53, -0.62, 29.4], [-1.58, -2.39, 28.15], [-0.33, -1.5, 26.9], [-7.73, -14.19, 26.91], [-3.21, -1.47, 27.04], [-4.31, -4.06, 26.96]], "relaxed_positions_A": [[-5.08, -0.23, 7.33], [-3.63, -3.8, 7.15], [-3.63, -1.03, 7.26], [-5.08, -6.21, 7.45], [-3.63, -5.27, 7.85], [-3.63, -2.59, 8.22], [-5.08, -2.32, 9.17], [-3.63, -5.25, 9.61], [-5.08, -5.19, 10.55], [-5.08, -2.2, 10.91], [-3.63, -1.36, 11.35], [-5.08, -6.58, 11.57], [-5.08, -3.79, 11.58], [-3.63, -7.38, 12.06], [-5.08, -4.01, 13.3], [-3.63, 0.0, 13.78], [-3.63, -4.82, 13.8], [-5.08, -2.43, 14.0], [-3.63, -1.59, 14.45], [-3.63, -6.22, 14.82], [-5.08, -6.19, 15.77], [-3.63, -1.41, 16.17], [-5.08, -1.38, 17.12], [-5.08, -6.0, 17.49], [-3.63, -5.17, 17.94], [-5.08, -2.78, 18.14], [-5.08, -7.6, 18.16], [-3.63, -3.58, 18.64], [-5.08, -0.22, 19.88], [-3.62, -3.79, 20.36], [-3.62, -1.02, 20.39], [-5.11, -6.22, 20.54], [-3.66, -5.39, 21.01], [-3.59, -2.42, 21.41], [-5.04, -2.38, 22.37], [-3.7, -5.25, 22.72], [-5.17, -5.23, 23.67], [-4.99, -2.43, 24.12], [-3.53, -1.62, 24.66], [-5.26, -6.71, 24.57], [-5.1, -3.96, 24.77], [-3.84, -7.51, 25.17], [-2.18, -0.23, 7.33], [-6.53, -3.8, 7.15], [-0.73, -1.03, 7.26], [-2.18, -6.21, 7.45], [-6.53, -5.27, 7.85], [-0.73, -2.59, 8.22], [-2.18, -2.32, 9.17], [-6.53, -5.25, 9.61], [-2.18, -5.19, 10.55], [-2.18, -2.2, 10.91], [-0.73, -1.36, 11.35], [-2.18, -6.58, 11.57], [-2.18, -3.79, 11.58], [-6.53, -7.38, 12.06], [-2.18, -4.01, 13.3], [-0.73, 0.0, 13.78], [-6.53, -4.82, 13.8], [-2.18, -2.43, 14.0], [-0.73, -1.59, 14.45], [-6.53, -6.22, 14.82], [-2.18, -6.19, 15.77], [-0.73, -1.41, 16.17], [-2.18, -1.38, 17.12], [-2.18, -6.0, 17.49], [-6.53, -5.17, 17.94], [-2.18, -2.78, 18.14], [-2.18, -7.6, 18.16], [-0.73, -3.58, 18.64], [-2.18, -0.22, 19.88], [-6.52, -3.79, 20.36], [-0.72, -1.02, 20.39], [-2.21, -6.22, 20.54], [-6.56, -5.4, 21.0], [-0.69, -2.42, 21.41], [-2.13, -2.39, 22.37], [-6.61, -5.26, 22.72], [-2.26, -5.25, 23.68], [-2.08, -2.4, 24.11], [-0.61, -1.57, 24.66], [-2.37, -6.73, 24.61], [-2.11, -3.96, 24.77], [-6.7, -7.53, 25.13], [-5.08, -7.83, 7.33], [-3.63, -11.4, 7.15], [-3.63, -8.63, 7.26], [-5.08, -13.8, 7.45], [-3.63, -12.86, 7.85], [-3.63, -10.19, 8.22], [-5.08, -9.92, 9.17], [-3.63, -12.85, 9.61], [-5.08, -12.78, 10.55], [-5.08, -9.79, 10.91], [-3.63, -8.96, 11.35], [-5.08, -14.18, 11.57], [-5.08, -11.39, 11.58], [-3.63, -14.98, 12.06], [-5.08, -11.61, 13.3], [-3.63, -7.6, 13.78], [-3.63, -12.42, 13.8], [-5.08, -10.03, 14.0], [-3.63, -9.19, 14.45], [-3.63, -13.82, 14.82], [-5.08, -13.79, 15.77], [-3.63, -9.0, 16.17], [-5.08, -8.97, 17.12], [-5.08, -13.6, 17.49], [-3.63, -12.77, 17.94], [-5.08, -10.37, 18.14], [-5.08, -15.19, 18.16], [-3.63, -11.18, 18.64], [-5.08, -7.81, 19.88], [-3.64, -11.39, 20.35], [-3.64, -8.62, 20.39], [-5.06, -13.82, 20.58], [-3.6, -12.98, 21.01], [-3.66, -10.03, 21.41], [-5.11, -10.02, 22.37], [-3.55, -12.74, 22.73], [-5.02, -12.84, 23.65], [-5.15, -10.02, 24.11], [-3.73, -9.21, 24.69], [-4.99, -14.44, 24.28], [-5.04, -11.6, 24.86], [-3.53, -15.04, 25.02], [-2.18, -7.83, 7.33], [-6.53, -11.4, 7.15], [-6.53, -8.63, 7.26], [-7.98, -13.8, 7.45], [-6.53, -12.86, 7.85], [-6.53, -10.19, 8.22], [-2.18, -9.92, 9.17], [-6.53, -12.85, 9.61], [-7.98, -12.78, 10.55], [-2.18, -9.79, 10.91], [-6.53, -8.96, 11.35], [-7.98, -14.18, 11.57], [-2.18, -11.39, 11.58], [-6.53, -14.98, 12.06], [-7.98, -11.61, 13.3], [-6.53, -7.6, 13.78], [-6.53, -12.42, 13.8], [-2.18, -10.03, 14.0], [-6.53, -9.19, 14.45], [-6.53, -13.82, 14.82], [-7.98, -13.79, 15.77], [-6.53, -9.0, 16.17], [-2.18, -8.97, 17.12], [-7.98, -13.6, 17.49], [-6.53, -12.77, 17.94], [-2.18, -10.37, 18.14], [-7.98, -15.19, 18.16], [-6.53, -11.18, 18.64], [-2.18, -7.81, 19.88], [-6.54, -11.38, 20.35], [-6.54, -8.62, 20.4], [-7.96, -13.82, 20.57], [-6.51, -12.97, 21.01], [-6.56, -10.02, 21.42], [-2.23, -10.01, 22.38], [-6.48, -12.72, 22.72], [-7.91, -12.77, 23.67], [-2.25, -9.98, 24.12], [-6.61, -9.15, 24.5], [-7.85, -14.29, 24.52], [-7.92, -11.54, 24.88], [-6.39, -15.12, 25.08], [-4.41, -14.11, 37.75], [-2.94, -13.25, 36.92], [-7.31, -10.76, 36.92], [-5.89, -13.25, 36.93], [-4.41, -10.73, 36.78], [-7.31, -12.42, 35.63], [-5.87, -11.58, 34.39], [-7.31, -14.11, 34.38], [-2.96, -11.58, 34.38], [-4.41, -14.11, 34.35], [-4.42, -10.74, 33.18], [-2.96, -9.9, 31.95], [-4.41, -12.43, 31.95], [-5.86, -9.9, 31.94], [-7.32, -12.43, 31.95], [-4.49, -14.11, 30.68], [-3.09, -13.22, 29.47], [-7.42, -10.78, 29.38], [-6.06, -13.21, 29.47], [-4.51, -10.76, 29.38], [-7.58, -12.42, 28.04], [-6.39, -11.74, 26.49], [-4.13, -9.0, 27.19], [-3.35, -11.74, 26.63], [-4.79, -14.13, 27.24], [-7.32, -9.05, 37.75], [-5.84, -8.19, 36.92], [-4.41, -5.69, 36.92], [-2.98, -8.19, 36.93], [-1.51, -5.67, 36.78], [-4.41, -7.36, 35.63], [-2.96, -6.52, 34.39], [-4.41, -9.05, 34.38], [-5.86, -6.52, 34.38], [-7.31, -9.05, 34.35], [-1.51, -5.68, 33.18], [-5.86, -4.84, 31.95], [-1.51, -7.37, 31.95], [-2.96, -4.83, 31.94], [-4.41, -7.37, 31.95], [-7.27, -9.13, 30.74], [-5.78, -8.17, 29.61], [-4.25, -5.65, 29.57], [-2.88, -8.22, 29.64], [-1.36, -5.66, 29.48], [-4.19, -7.35, 28.41], [-2.59, -6.55, 27.12], [-1.45, -3.95, 26.64], [-5.46, -6.61, 27.09], [-7.09, -9.06, 27.28], [-4.41, -3.98, 37.75], [-2.94, -3.12, 36.92], [-1.51, -0.63, 36.92], [-5.89, -3.12, 36.93], [-4.41, -0.6, 36.78], [-1.51, -2.29, 35.63], [-5.87, -1.45, 34.39], [-1.51, -3.98, 34.38], [-2.96, -1.45, 34.38], [-4.41, -3.98, 34.35], [-4.42, -0.61, 33.18], [-5.86, -14.96, 31.95], [-4.41, -2.3, 31.95], [-2.96, -14.96, 31.94], [-1.51, -2.3, 31.95], [-4.41, -3.95, 30.71], [-2.88, -3.2, 29.5], [-1.57, -0.65, 29.52], [-5.75, -3.17, 29.33], [-4.5, -0.6, 29.48], [-1.58, -2.38, 28.22], [-0.38, -1.51, 26.9], [-7.79, -14.21, 26.99], [-3.21, -1.5, 27.13], [-4.3, -4.09, 26.94]], "largest_force_eV_per_A": 0.04}, "notes_on_the_results": {"warnings": ["Alone, the slab of Si₃N₄ has states deep in its gap, as a face that isn't fully reconstructed does. Its bare levels, the dipole and the work may therefore be far from a real surface's, and so may the line-up where the crystals hardly bond."]}, "run_times": ["structure search with the learned potential PET-MAD and D3 (243 atoms): 842 s on 16 vCPUs (AMD EPYC).", "r²SCAN+rVV10 potentials and edges of a bulk crystal in our DFT code (14 atoms): 7 s on 16 vCPUs (AMD EPYC).", "HSE06 band edges of a bulk crystal in our DFT code (14 atoms): 12 s on 16 vCPUs (AMD EPYC).", "r²SCAN+rVV10 relaxation of a slab in our DFT code, 5 runs (75 to 243 atoms): 328 to 2,223 s each on 16 vCPUs (AMD EPYC).", "r²SCAN+rVV10 single point of a slab in our DFT code, 5 runs (75 to 243 atoms): 60 to 549 s each on 16 vCPUs (AMD EPYC)."]}